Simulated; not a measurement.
{"reaction": "InHF2 + SiH4 → InH2F + SiH3F", "what": "Exchange of ligands in the gas: F on In changes places with H on the Si of SiH4.", "about": "One reaction of two uncharged molecules in the gas. The first is a precursor for atomic layer or chemical vapour deposition, a fragment of one or the product of its earlier exchanges, and the other a co-reactant, etchant, by-product or radical that it may meet. Such reactions run where doses overlap, and are only analogues of those on a surface. The reaction was listed by rule, so the same pair may react faster in another way, and its molecules may never have been made. Each is taken as a monomer, though some, such as BH3 and many of Al's, dimerise. Formulas show which atoms are joined, and no multiple bonds.", "method": {"program": "PySCF 2.15.1, in Gaussian basis sets with density fitting. Elements beyond Kr have scalar-relativistic core potentials, and lighter ones no relativity.", "search": "The learned potential OrbMol-v2 searched each molecule's shapes, conformers and spins. It sought the path from random guesses with the bonds half made, and by drawing the free molecules together, and followed each saddle down on both sides. Isomers of one complex are taken to interconvert freely.", "structures": "The lowest few forms of each molecule and the lowest path's saddles were relaxed in ωB97X-D3(BJ), in def2-TZVP with def2-SVP on C and H. So were that path's intermediates, and the reactants' complex and the deepest one where the potential binds them by over 34 kJ/mol, in one whole spin. That functional also gave the harmonic vibrations (by finite differences), the dipoles, the Mayer bond orders and the Hirshfeld charges, whose free atoms are spherical, spin-restricted Hartree–Fock ones.", "energies": "Single points on those structures in def2-TZVPD, with no counterpoise correction. ωB97M-V is the main method, and each molecule has the spin that is lowest in it. Open shells are unrestricted, and so is a singlet saddle, pair's complex or molecule with a partly filled d shell, where ωB97X-D3(BJ) finds that lower. Those states were tested for stability only in that functional, from which the others start. The d⁰ molecules of Cr, Ru and Os were tested too, unless a doubt says otherwise, but are taken as open shells only where all four functionals prefer that by 8 kJ/mol or more, since exact exchange favours it. Other singlet molecules are restricted and untested. r²SCAN has no exact exchange, and usually puts barriers too low. Spin–orbit coupling is left out, but for the levels of free O, OH and halogen atoms, which are from separate first-order PBE0 runs in our DFT code.", "CCSD(T)": "On restricted Hartree–Fock orbitals with a frozen core, in def2-TZVPP, plus MP2's change on going to def2-QZVPP. It isn't extrapolated to a complete basis. Transition metals' outer s and p shells, and the d shells of Ga to Br and In to I, are correlated in these valence bases with no counterpoise correction, which overbinds their saddles and complexes (by up to 26 kJ/mol, or 39%, in a few tests in MP2).", "thermal_terms": "Ideal gases at 1 bar, of rigid rotors with unscaled harmonic vibrations, each in one conformer. The entropy of modes under about 100 cm⁻¹ is damped by Grimme's formula. All the methods share these terms.", "rates": "Transition-state theory from the free reactants over each saddle, with Eckart's tunnelling. That is in series with their meeting, as hard spheres 5 Å across, and with the products' parting, by detailed balance with such a meeting (or for a single product, with its falling apart at kT/h). They're forward rates, in the limit of high pressure, with any complex in a steady state. An error of 10 kJ/mol changes one eightfold at 300 °C. The shared entropies' error can be tenfold too, and isn't in the spread."}, "known_errors": ["Against measurements on small molecules, ωB97M-V missed three of our five marks. Its reaction enthalpies are off by 7 kJ/mol on average (8%) in 27 cases with no transition metal, which passed, and by 20 (24%) in 14 with one, which missed. Its 16 rates of abstraction are off threefold on average, which passed. Its 12 other rates are off twentyfold, and their changes between like cases by 106%, which missed. The worst are its only two of transition metals: Ti(NMe2)4 with NH3 is ten million times too slow, for no known reason, and Fe(CO)4 with H2, which changes spin, 20,000 times too fast. Its 20 activation energies are off by 7 kJ/mol (42%), which missed. In that order CCSD(T), which lacks that Ti case, is off by 6%, 16%, elevenfold, eightfold and 21%. Four more cases have no calculated rate. Nearly all the rates are of silanes and germanes, and none is of Mo, W, Ru, Rh or Ir, nor of an exchange between centres, a silylation, an addition to an oxo or a transfer of O.", "In 47 random cases with a rate, most of them small, a separate search from other random starts gave one over ten times higher in 1 (2%), by 300,000 times, and over ten times lower in 2.", "DFT refines only the potential's lowest saddle for a stage, unless that fails. "], "molecules": {"InHF2": {"spin": "singlet", "reacting_bonds": ["In–F 1.94 Å, order 0.86"], "charges_e": ["In +0.80"], "dipole_D": 3.53, "symmetry_number": 2}, "SiH4": {"spin": "singlet", "reacting_bonds": ["Si–H 1.48 Å, order 0.96"], "charges_e": ["Si +0.29"], "dipole_D": 0.0, "symmetry_number": 12}, "InH2F": {"spin": "singlet", "reacting_bonds": ["In–H 1.70 Å, order 0.95"], "charges_e": ["In +0.63"], "dipole_D": 3.07, "symmetry_number": 2}, "SiH3F": {"spin": "singlet", "reacting_bonds": ["Si–F 1.61 Å, order 1.06"], "charges_e": ["Si +0.43"], "dipole_D": 1.32, "symmetry_number": 3}}, "reaction_enthalpy_at_298_K_kJ_mol": {"ωB97M-V": -70.4, "PW6B95-D3(BJ)": -68.2, "PBE0-D3(BJ)": -66.6, "r²SCAN-D4": -65.2, "CCSD(T)": -68.7, "range": "5.2 kJ/mol, 8% of their mean size", "signs": "agree"}, "of_which_zero_point_kJ_mol": 0.4, "reaction_entropy_at_298_K_J_mol_K": 7.5, "ωB97M-V_reaction_free_energy_at_1_bar_kJ_mol": {"100 °C": -73.2, "200 °C": -73.9, "300 °C": -74.6, "400 °C": -75.4}, "paths": [{"whole_spin": "singlet", "tries": 192, "path": "The lowest found. A lower one may exist.", "stages": [{"saddle_between": "the reactants' complex and the products' complex, by descents in DFT", "imaginary_mode_cm-1": "255i", "enthalpy_over_the_free_reactants_at_298_K_kJ_mol": {"ωB97M-V": 0.4, "PW6B95-D3(BJ)": -2.6, "PBE0-D3(BJ)": -2.5, "r²SCAN-D4": -5.9, "CCSD(T)": 1.6, "range": "7.5 kJ/mol, of values near zero", "signs": "too near zero to tell"}, "of_which_zero_point_kJ_mol": 6.3, "entropy_at_298_K_J_mol_K": -136.6, "parting": ["In–F 2.14 Å, order 0.34", "Si–H 1.71 Å, order 0.52"], "forming": ["In–H 1.85 Å, order 0.43", "Si–F 1.85 Å, order 0.58"], "other_bonds_between_the_two": ["In–Si 2.98 Å, order 0.19"], "charge_on_the_first_reactants_atoms_e": 0.01, "structure_Å": "In 0.00 0.00 0.00; F 1.94 0.50 0.76; F 0.40 -0.56 -1.82; H -1.28 0.98 0.49; Si 2.18 -1.04 1.75; H 2.02 -2.49 2.10; H 0.69 -1.40 1.00; H 3.57 -1.03 1.25; H 1.87 -0.34 3.02"}], "lowest_complexes_found": [{"what": "the products' complex", "enthalpy_over_the_free_reactants_at_298_K_kJ_mol": {"ωB97M-V": -115.8, "PW6B95-D3(BJ)": -110.4, "PBE0-D3(BJ)": -105.5, "r²SCAN-D4": -111.1, "range": "10.3 kJ/mol, 9% of their mean size", "signs": "agree"}, "entropy_at_298_K_J_mol_K": -131.1, "parting": ["In–F 2.37 Å, order 0.15", "Si–H 4.27 Å, order 0.00"], "forming": ["In–H 1.70 Å, order 0.95", "Si–F 1.66 Å, order 0.85"], "other_bonds_between_the_two": ["F–Si 2.56 Å, order 0.13"], "charge_on_the_first_reactants_atoms_e": -0.07}]}], "rates": {"°C": [100, 200, 300, 400], "log10_rate_constant_cm3_per_molecule_and_s": {"ωB97M-V": [-13.6, -13.5, -13.3, -13.2], "PW6B95-D3(BJ)": [-13.2, -13.2, -13.1, -13.0], "PBE0-D3(BJ)": [-13.2, -13.2, -13.1, -13.0], "r²SCAN-D4": [-12.8, -12.8, -12.8, -12.8], "CCSD(T)": [-13.8, -13.6, -13.5, -13.3], "range": [1.0, 0.8, 0.7, 0.5]}, "ωB97M-V_log10_chance_per_collision": [-4.3, -4.2, -4.1, -4.0], "ωB97M-V_limited_at_300_°C_by": "a saddle", "ωB97M-V_tunnelling_factor_at_the_highest_saddle": [1.0, 1.0, 1.0, 1.0]}, "doubts": ["Some of these results are doubtful; see the notes after them."], "notes_on_the_results": {"doubts": ["Its highest saddle lies below the free reactants in electronic energy, where transition-state theory overstates the rate. No barrier was sought on the way into the complex before it."]}, "run_times": ["search over shapes, conformers and spins, with the learned potential OrbMol-v2, 4 runs (4 to 5 atoms): 11 to 15 s each on 4 vCPUs (AMD EPYC, Intel Xeon).", "ωB97X-D3(BJ) relaxations and vibrations, and single points in four functionals, in PySCF, 4 runs (4 to 5 atoms): 24 to 78 s each on 4 vCPUs (AMD EPYC).", "search for a reaction's path, with the learned potential OrbMol-v2, 2 runs (9 atoms): 221 to 344 s each on 16 vCPUs (AMD EPYC, Intel Xeon).", "ωB97X-D3(BJ) saddle search and vibrations, and single points in four functionals, in PySCF (9 atoms): 367 s on 8 vCPUs (AMD EPYC).", "ωB97X-D3(BJ) relaxation of a complex, its vibrations, and single points in four functionals, in PySCF (9 atoms): 313 s on 8 vCPUs (AMD EPYC).", "CCSD(T) in a triple-zeta basis, and MP2 in that and a quadruple-zeta one, in PySCF (9 atoms): 531 s on 8 vCPUs (AMD EPYC).", "CCSD(T) in a triple-zeta basis, and MP2 in that and a quadruple-zeta one, in PySCF, 4 runs (4 to 5 atoms): 18 to 53 s each on 4 vCPUs (AMD EPYC)."]}